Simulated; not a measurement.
{"formula": "Fr2RbYCl6", "space_group": "Fm-3m", "property": "effective masses", "method": {"name": "r²SCAN+rVV10 without spin–orbit coupling or phonons, as the bare bands' conductivity masses, averaged over each edge's carriers at 300 K", "program": "The DFT code and BoltzTraP2 26.3.1"}, "notes": ["The distance to the next band is the least at one k-point, among the states within 0.1 eV of the edge.", "Spin–orbit coupling splits a degenerate valence top, and in our tests on nine cubic crystals made the holes' density-of-states mass 1.8 times lighter.", "The remaining notes are on the crystal's structure and ground state.", "Nearly all the compounds of Fr from which the hull is built are copies of like elements' compounds, so a missing competing phase is likelier than usual.", "The gap of a halide in r²SCAN+rVV10 is typically 25 to 35% too narrow, by our tests."], "caution": "Some of these results are doubtful; see the notes after them.", "structure": {"cell": {"a": 11.333}, "sites": [["Fr", "8c", 0.25, 0.25, 0.25], ["Rb", "4a", 0, 0, 0], ["Y", "4b", 0.5, 0.5, 0.5], ["Cl", "24e", 0.2692, 0, 0]], "relaxed_in": "r²SCAN+rVV10", "starting_structure": "a guess, made by putting other elements into another crystal's structure, with its cell estimated from like compounds, by learned potentials and a fit to DFT's volumes"}, "values": {"electron_mass_mₑ": 0.4, "electron_density_of_states_mass_mₑ": 0.4, "effective_density_of_conduction_states_at_300_K_per_cm3": 6.3e+18, "conduction_bottom_at": "Γ", "distance_to_the_next_conduction_band_eV": 0.22, "hole_mass_mₑ": 3.8, "hole_density_of_states_mass_mₑ": 12, "effective_density_of_valence_states_at_300_K_per_cm3": 1.1e+21, "valence_top_at": "Γ", "distance_to_the_next_valence_band_eV": 0.0}, "ground_state": {"method": "r²SCAN+rVV10", "program": "dft", "energy_above_hull_meV_per_atom": 20, "magnetic_order": "none"}, "notes_on_the_results": {"notes": ["Three bands meet at the valence top, to within 5 meV."], "on_the_method": {"known_error": "We have no test on bands as narrow as its holes', whose masses depend strongly on the functional, and whose real carriers often hop as small polarons, while in our tests the electrons' masses of 12 semiconductors were 8% off HSE06's."}}, "run_times": {"this_property": ["r²SCAN+rVV10 single point with band energies, 2 runs (10 atoms, 3×3×3 k-mesh): 18 s (bands at 10 k-points) and 24 s (bands at 31 k-points) on 4 vCPUs (Intel Xeon).", "r²SCAN+rVV10 single point with band energies, 4 runs (10 atoms, 3×3×3 k-mesh): from 10 s (bands at 57 k-points) to 49 s (bands at 320 k-points) on 16 vCPUs (Intel Xeon), summing to 2.0 min.", "BoltzTraP2, band interpolation and Boltzmann transport (10 atoms, 13 bands, 156 irreducible k-points): 9 s on 4 vCPUs (Intel Xeon).", "Together these used 35 vCPU-minutes."]}}